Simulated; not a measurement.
{"film": "amorphous In–Ga–Zn oxide (In:Ga:Zn = 3:2:1)", "defect": "an added N₂ molecule", "series": "N₂ molecules in amorphous In–Ga–Zn oxide (In:Ga:Zn = 3:2:1), from site to site", "method": "Plane-wave PAW DFT in our DFT code, at the one k-point (¼, ¼, ¼) and at the film's own fixed lattice. r²SCAN found the structures, with the middle of a smooth cutoff at 330 eV in the searches and then at 540 eV. HSE06, DD-PBE0 and HISS are single points at those structures, at 510 eV. DD-PBE0 has 1/ε∞ = 0.267 of exact exchange, by the film's calculated ε∞, and HISS is a double range-separated hybrid. An even number of electrons was relaxed without spin, and then tested for a lower magnetic state in r²SCAN, but not in the hybrids. \"HSE06, relaxed\" is no single point, but has each structure converged again in HSE06. At each charge DFT relaxed starting structures about the site. Where a first round of those gave a form of the wanted sort, with an even number of electrons, a learned potential proposed more. The lowest form of that sort was taken, which needn't be the lowest in the cell. Where hops were searched, it then settled, step by step, into any lower minimum that it reaches with its charge kept, either over less than 0.2 eV or, if that minimum is no hop away, by a way no higher than its lowest hop. The film wasn't annealed about it. Only whole, neutral N₂ was searched. The first starts lay within about 3.5 Å of the chosen O, and were followed wherever they relaxed to. No dispersion correction was added, which would lower a molecule's energy in the film. Its turning and rattling are treated as harmonic vibrations, which is crude in a wide void. A formation energy counts from the free molecule at rest. The edges are from a 2×2×2 mesh through Γ. Electrons that spread over more than a quarter of the atoms are the band's, and give no value. Atoms' charges and spins, lengths and harmonic wavenumbers are r²SCAN's, the last with all but the defect's own atoms held. A free energy adds the ideal gases, those atoms' modes and an O₂'s spin states, less the chosen O's three modes for each O of the film that those atoms include or replace, and no other change in the film's vibrations or edges. To see whether the glass itself had relaxed, each of r²SCAN's forms was undone and relaxed, which can miss a gain. A form one hop away wasn't, and may include one. It's the end of a hop that was recorded, and others may end lower. In, Ga and Zn count as bonded to O, F or N within 2.65, 2.35 and 2.5 Å, and to Cl within 0.35 more. Two anions are bonded within 2.1 Å, or 2.3 with Cl. A metal's count of O leaves out an added O₂. Its bond to O is broken or made if it passes that length by 0.15 Å on both sides. Coordinates are in Å from the middle of the defect's anions, or from the O that has most of a lone hole, as are a form's distances to the chosen site and to other forms. The film's change leaves out any atom that is added or taken out, with its bonds.", "film's_making": "The film is modelled by 8 cubic, periodic and stoichiometric cells of 174 atoms, with no surface and no hydrogen of their own. A learned potential cooled each from a melt, at 10 K/ps from 1,900 to 700 K, at no pressure. r²SCAN relaxed the cells to zero pressure, though a cube keeps a shear stress of about 1 GPa, and aged them: it put a vacancy (neutral, and +2) or a proton at each O, or a hydride beside each metal atom, relaxed, undid that and relaxed again, and kept any form that was over 0.04 eV lower with no O–O or metal–metal bond. A wider search can still find lower ones. A sputtered or ALD film isn't made so, and its structure may differ.", "known_errors": "At 30 sites of ten such defects in three compositions, r²SCAN's search was repeated with up to twice the starts and other random shakes. Of their 55 forms, 51 kept their energy within 0.05 eV. The other four differed by 0.3 to 0.5 eV (20 to 35% of r²SCAN's mean gap), two each way, so a search can miss a lower form. In cells four times as large, relaxed again in r²SCAN at the lower cutoff and with no new search, 55 formation energies moved by 0.13 eV, and 39 levels by 0.12 (root mean squares; both about 9% of that gap). Those of charged added O, of two holes and of two trapped electrons moved by up to 0.5. At the same structures, 16 r²SCAN levels differed in VASP by 0.04 eV, and 47 formation energies by 0.08 (root mean squares; 3 and 6% of that gap).", "lab_check": "No energy or level of this defect in an amorphous film was compared with a measurement, so those and their trends with composition are unchecked.", "cell": {"atoms": "In36 Ga24 Zn12 O102", "side_Å": 13.03, "film's_density_g/cm³": 6.15}, "site": "cell 4, site 107, an O that was chosen beside its cell's widest void", "cell's_gap_eV": {"r²SCAN": 1.33, "HSE06": 2.38, "DD-PBE0": 3.24, "HISS": 3.36, "HSE06, relaxed": 2.49}, "charges": [{"charge": "0", "starting_structures": "27", "it_is": "an N₂ molecule", "bonds": ["N–N at 1.096 Å"], "its_anions": [{"atom": "N", "its_metals_(and_how_many_O_each_has)": "none", "Bader_charge_e": -0.01}, {"atom": "N", "its_metals_(and_how_many_O_each_has)": "In at 2.63 Å (5 O)", "Bader_charge_e": -0.09}], "from_the_chosen_site_Å": 2.61, "film's_change": {"furthest_move": "O by 0.24 Å"}, "atoms_within_3.5_Å_xyz": "N -0.12 -0.17 0.51; N 0.12 0.17 -0.51; Ga 1.42 2.10 0.98; O -0.38 -2.72 0.18; O -2.31 1.30 0.75; O 2.78 0.88 -0.18; O -2.58 -0.94 -1.06; O 1.83 0.67 2.24; Ga -2.65 0.88 -1.00; In 2.32 -0.44 -1.82; O 0.77 2.94 -0.49; In -1.09 -2.36 -1.77; O 2.53 -1.89 -0.19; O 0.77 -1.55 -2.68; O -1.54 1.95 -2.06; O -0.14 2.49 2.22; In -0.93 -2.38 2.18; O -1.41 -0.48 3.06", "its_own_atoms'_wavenumbers_cm⁻¹": [2364, 246, 231, 213, 182, 136], "formation_energy_eV": {"r²SCAN": 0.89, "HSE06": 1.28, "DD-PBE0": 1.25, "HISS": 1.14, "HSE06, relaxed": 1.28}, "to_add_for_a_free_energy_eV": {"against": "1 bar of N₂", "100 °C": 0.61}}], "note_on_the_runs": "A run of rough relaxations has up to four, with the time of all and the steps of the longest.", "run_times": ["rough r²SCAN relaxations of a search, in our DFT code, 8 runs (174 to 176 atoms): 104 to 2,730 s each on 4 vCPUs (AMD EPYC, Intel Xeon).", "relaxations with a learned potential, and not DFT (176 atoms): 10 s on one shared H100.", "r²SCAN relaxation and single point, in our DFT code (176 atoms): 248 s on 8 vCPUs (AMD EPYC).", "single points in HSE06, DD-PBE0, HISS, with the search for lower states, in our DFT code (176 atoms): 43 s on one H100.", "HSE06 relaxation and single point, in our DFT code (176 atoms): 26 s on one H100.", "r²SCAN force constants by finite differences, in our DFT code, 2 runs (174 to 176 atoms): 190 to 435 s each on 8 vCPUs (AMD EPYC).", "the molecule N₂ in each method, with its modes, in our DFT code (2 atoms): 489 s on 8 vCPUs (Intel Xeon).", "rough r²SCAN relaxations of a search, in our DFT code (174 atoms): 7 s on one H200.", "r²SCAN relaxation and single point, in our DFT code (174 atoms): 12 s on one H200.", "single points in HSE06, DD-PBE0, HISS, with the search for lower states, in our DFT code (174 atoms): 38 s on one H200.", "HSE06 relaxation and single point, in our DFT code (174 atoms): 21 s on one H200.", "single points in r²SCAN, HSE06, DD-PBE0, HISS, with the search for lower states, in our DFT code (174 atoms): 120 s on one H200.", "single points in HSE06, with the search for lower states, in our DFT code (174 atoms): 36 s on one H200."]}